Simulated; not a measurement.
{"material": "P2₁/m ZrSe₃(001) on C222₁ Y₃TaO₇(100)", "family": "junctions of semiconductors and insulators", "design": {"substrate": "Y3TaO7", "film": "ZrSe3", "fit": 1}, "method": "One abrupt interface between two stoichiometric slabs in vacuum, at 0 K, with the film strained to the substrate. Indices are on the axes of each space group's standard setting. Each crystal was relaxed beforehand in r²SCAN+rVV10 in VASP. The learned potential PET-MAD ranked its faces and endings, and with D3 chose the arrangement, and but for magnetic metals and some other magnets set the film's thinning and inner displacements and each slab's far face, which DFT holds as they are. r²SCAN+rVV10 in our DFT code (PAW, 480 eV, dipole correction) relaxed up to 6 Å on each side of the interface, and the same atoms of each slab alone, for up to three pairs of endings. The values are those of the pair with the highest work of separation less the cost of its two cuts, which is the potential's less what the bare slabs gain in DFT. Band edges are those of the unstrained bulk crystals in HSE06, plus any spin–orbit shift from r²SCAN in VASP, lined up by the atoms' potentials in each slab's middle, and followed to the interface along any field there.", "check_against_measurements": {"summary": "The valence offsets were compared with published measurements on 103 pairs, whatever face was measured, and the conduction offsets on 40, many of them derived from measured gaps. They were 0.91 and 0.93 eV off (root mean square). Half of the valence offsets were within 0.38 eV, but 19 missed by over 1 eV, and the worst by 3.9 eV. Sorted afterwards, those with a face that is said to be made neutral by a partly filled plane, or with a warning of a field, did no better than predicting no change, and those with a gap of over 6 eV were about 1.2 eV off. The work and the dipole are unchecked. About a fifth of the library was added after this comparison: most of its magnets, ordered alloys and semimetals, every crystal of over 24 atoms, and those with Pr, Nd or a noble gas.", "properties": {"valence offset": {"bar": "missed, with a mean error in a change of 0.92 eV, against a bar of 0.35 and 1.76 for predicting no change", "least_change_taken_as_resolved": "0.95 eV"}, "conduction offset": {"bar": "missed, with a mean error in a change of 0.70 eV, against a bar of 0.35 and 1.42 for predicting no change", "least_change_taken_as_resolved": "0.95 eV"}}}, "warnings": ["Nothing tests how far the two crystals would react in time, or whether this interface could be grown. Other faces, endings or oxygen contents can give very different values."], "caution": "Some of these results are doubtful; see the notes after them.", "substrate": {"formula": "Y3TaO7", "space_group": "C222_1", "lattice_lengths_A": [7.451, 10.467, 7.424], "face": "(100)", "cells_in_the_ending": 1, "outer_planes_before_relaxing": "YO, YO at 0.6 Å, O₂ at 0.8 Å, YTa₂O₆ at 2.2 Å (the cut goes through a plane of Y₂O₄, and leaves it partly filled, with YO)", "on_the_relaxed_bare_face": "each element's outermost atom lies at a depth of 0.0 Å for O, 0.2 Å for Y and 1.9 Å for Ta", "hse06_gap_eV": 5.07, "r2scan_rvv10_gap_without_spin_orbit_coupling_eV": 4.06, "spin_orbit_coupling_included": true, "bare_ionisation_energy_eV": 5.74, "bare_electron_affinity_eV": 0.68}, "film": {"formula": "ZrSe3", "space_group": "P2_1/m", "lattice_lengths_A": [5.418, 3.761, 9.544], "face": "(001)", "cells_in_the_ending": 1, "outer_planes_before_relaxing": "Se₂, Zr at 1.7 Å, Se at 2.6 Å", "on_the_relaxed_bare_face": "each element's outermost atom lies at a depth of 0.0 Å for Se and 1.7 Å for Zr", "note": "The lattice lengths are the unstrained crystal's, and the bare levels the strained film's.", "hse06_gap_eV": 0.95, "r2scan_rvv10_gap_without_spin_orbit_coupling_eV": 0.56, "spin_orbit_coupling_included": true, "bare_ionisation_energy_eV": 5.66, "bare_electron_affinity_eV": 4.72}, "fit": "4 cells of ZrSe₃(001) on 1 of Y₃TaO₇(100), with [010] along [001], in 77.7 Å² and 206 atoms; the film is strained by −1.3% and −3.4% in the plane and +1.6% along its normal", "values": {"valence_offset_eV": 0.03, "conduction_offset_eV": -4.09, "work_of_separation_J_per_m2": 0.37, "shortest_distance_across_A": 3.02, "interface_dipole_eV": -0.05, "alignment": "between types I and II, as the two valence edges are nearly level"}, "standard_errors": {}, "definitions": {"valence_offset_eV": "The film's valence edge less the substrate's.", "conduction_offset_eV": "The film's conduction edge less the substrate's.", "work_of_separation_J_per_m2": "The energy to part the interface into two relaxed slabs, with the film still strained.", "shortest_distance_across_A": "The shortest distance between an atom of the substrate and one of the film.", "interface_dipole_eV": "How far joining raises the film's levels against the substrate's, from where a common vacuum level puts them."}, "search": ["the learned potential PET-MAD, with D3's dispersion, relaxed 32 placings of 2 pairs of endings, and has a work of separation of 0.53 J/m² for this one", "Y₃TaO₇ ends, before relaxing and in one cell of its face, in YO, YO at 0.6 Å, O₂ at 0.8 Å, YTa₂O₆ at 2.2 Å (the cut goes through a plane of Y₂O₄, and leaves it partly filled, with YO)", "ZrSe₃ ends, before relaxing and in one cell of its face, in Se₂, Zr at 1.7 Å, Se at 2.6 Å"], "other_endings": ["in the same DFT with Y₃TaO₇ ending in Y₂, O₄ at 0.5 Å, YTa₂O₆ at 2.0 Å, Y at 2.2 Å (the cut goes through a plane of Y₄O₂, and leaves it partly filled, with Y₂), which ranks 0.18 J/m² behind: valence offset +0.17 eV, conduction offset −3.95 eV, dipole +0.21 eV and work of separation 0.29 J/m², with a bare ionisation energy of 5.62 eV for Y₃TaO₇ and Se–Y nearest across (its joined cell's furthest atom, of Y, moved 1.05 Å; less sure, for a rearranged bare slab)"], "bonding": "shortest distance across 3.02 Å (Se–Y, the film's atom first); contacts within 1.17 times their covalent radii and 0.7 Å of both atoms' shortest: Se–Y 5.1 per nm² at 3.02–3.42 Å", "structure": {"cell_A": [[7.424, 0.0, 0.0], [0.0, 10.467, 0.0], [0.0, 0.0, 60.48]], "symbols": "O Y Y O O O Y Ta O O O O O O Ta Y O O O O Y Y Y Y O O O O Y Ta O O O O O O Ta Y O O O O Y Y Y Y O O O O Y Ta O O O O O O Ta Y O O O O Y Y Y Y O O O O Y Ta O O O O O O Ta Y O O O O Y Y Y Y O O O O Y Ta O O O O O O Ta Y O O O Y Y O Se Se Zr Se Se Zr Se Se Se Se Zr Se Se Zr Se Se Se Se Zr Se Se Zr Se Se Se Se Zr Se Se Zr Se Se Se Se Zr Se Se Zr Se Se Se Se Zr Se Se Zr Se Se Se Se Zr Se Se Zr Se Se Se Se Zr Se Se Zr Se Se Se Se Zr Se Se Zr Se Se Se Se Zr Se Se Zr Se Se Se Se Zr Se Se Zr Se Se Se Se Zr Se Se Zr Se Se", "substrate_atoms": 110, "positions_from_the_learned_potential_A": [[3.77, 9.03, 6.72], [2.03, 7.79, 6.96], [5.39, 7.5, 7.07], [0.13, 6.5, 7.14], [3.51, 6.34, 7.21], [4.54, 3.68, 7.72], [3.72, 10.34, 8.64], [3.82, 4.97, 8.66], [1.89, 1.14, 8.73], [5.85, 8.8, 8.59], [1.84, 4.64, 8.62], [5.58, 5.99, 8.78], [1.73, 8.83, 8.73], [5.5, 1.01, 9.02], [0.07, 5.37, 8.82], [7.42, 10.43, 9.14], [7.05, 3.77, 9.7], [0.27, 6.44, 10.3], [3.79, 3.91, 10.33], [3.56, 6.52, 10.3], [1.8, 2.71, 10.25], [5.55, 7.63, 10.51], [5.46, 2.42, 10.65], [1.97, 7.98, 10.78], [0.2, 1.31, 10.99], [7.22, 9.14, 11.0], [3.35, 1.37, 11.19], [3.98, 9.22, 10.93], [3.68, 5.2, 12.25], [3.71, 0.0, 12.47], [1.86, 6.69, 12.48], [5.57, 3.78, 12.48], [1.86, 9.76, 12.48], [5.57, 0.7, 12.48], [1.86, 3.88, 12.48], [5.57, 6.58, 12.48], [0.0, 0.0, 12.48], [0.0, 5.23, 12.67], [7.12, 9.13, 13.85], [0.31, 1.34, 13.85], [3.9, 9.18, 14.0], [3.52, 1.29, 14.0], [1.8, 8.03, 14.21], [5.62, 2.43, 14.21], [5.51, 7.67, 14.47], [1.91, 2.8, 14.47], [0.19, 6.52, 14.68], [7.24, 3.95, 14.68], [3.4, 6.57, 14.83], [4.02, 3.9, 14.83], [3.71, 0.0, 16.01], [3.71, 5.23, 16.19], [1.86, 1.45, 16.2], [5.57, 9.01, 16.2], [1.86, 4.53, 16.2], [5.57, 5.94, 16.2], [1.86, 9.12, 16.2], [5.57, 1.35, 16.2], [0.0, 5.23, 16.21], [0.0, 0.0, 16.4], [7.12, 3.9, 17.57], [0.31, 6.57, 17.57], [3.9, 3.95, 17.72], [3.52, 6.52, 17.72], [1.8, 2.8, 17.94], [5.62, 7.67, 17.94], [5.51, 2.43, 18.19], [1.91, 8.03, 18.19], [0.19, 1.29, 18.4], [7.24, 9.18, 18.4], [3.4, 1.34, 18.55], [4.02, 9.13, 18.55], [3.71, 5.23, 19.73], [3.71, 0.0, 19.91], [1.84, 6.64, 19.87], [5.5, 3.76, 20.0], [1.85, 9.72, 19.92], [5.58, 0.66, 19.93], [1.93, 3.84, 20.0], [5.6, 6.58, 19.9], [0.02, 0.03, 19.96], [0.04, 5.18, 20.22], [7.17, 9.23, 21.47], [0.38, 1.39, 21.2], [3.93, 9.12, 21.37], [3.51, 1.29, 21.41], [1.76, 7.95, 21.61], [5.66, 2.41, 21.8], [5.6, 7.62, 21.9], [1.94, 2.72, 22.2], [0.16, 6.5, 22.09], [7.33, 3.89, 22.12], [3.47, 6.39, 22.04], [4.09, 3.71, 22.78], [3.72, 10.39, 23.26], [3.65, 5.37, 23.57], [1.83, 1.13, 23.68], [5.26, 8.76, 23.79], [1.88, 4.63, 23.77], [5.57, 5.94, 23.62], [2.0, 8.82, 23.63], [5.63, 0.98, 23.41], [7.33, 4.95, 23.8], [0.01, 10.31, 23.75], [6.69, 3.65, 24.79], [0.21, 6.33, 25.2], [3.56, 6.49, 25.17], [5.76, 7.5, 25.37], [1.7, 7.8, 25.47], [7.37, 9.05, 25.56], [0.19, 0.4, 53.76], [0.21, 3.28, 53.76], [2.06, 4.46, 52.12], [2.06, 1.85, 51.08], [0.2, 4.46, 50.11], [0.2, 1.84, 49.08], [2.06, 3.02, 47.45], [2.06, 0.68, 47.41], [0.19, 4.43, 44.16], [0.21, 2.1, 44.13], [2.06, 3.27, 42.5], [2.06, 0.65, 41.48], [0.2, 3.27, 40.48], [0.2, 0.65, 39.46], [2.06, 1.82, 37.83], [2.06, 4.72, 37.8], [0.19, 3.24, 34.54], [0.21, 0.91, 34.52], [2.06, 2.08, 32.88], [2.05, 4.69, 31.84], [0.2, 2.07, 30.86], [0.2, 4.68, 29.84], [2.06, 0.69, 28.25], [2.07, 3.55, 28.1], [0.19, 5.63, 53.76], [0.21, 8.52, 53.76], [2.06, 9.7, 52.12], [2.06, 7.08, 51.08], [0.2, 9.69, 50.11], [0.2, 7.08, 49.08], [2.06, 8.25, 47.45], [2.06, 5.92, 47.41], [0.19, 9.66, 44.16], [0.21, 7.33, 44.13], [2.06, 8.5, 42.5], [2.06, 5.88, 41.48], [0.2, 8.5, 40.48], [0.2, 5.88, 39.46], [2.06, 7.06, 37.83], [2.06, 9.96, 37.8], [0.19, 8.47, 34.54], [0.21, 6.14, 34.52], [2.06, 7.31, 32.88], [2.05, 9.93, 31.85], [0.2, 7.31, 30.87], [0.2, 9.94, 29.83], [2.03, 5.91, 28.27], [2.13, 8.77, 28.23], [3.9, 0.4, 53.76], [3.92, 3.28, 53.76], [5.77, 4.46, 52.12], [5.77, 1.85, 51.08], [3.91, 4.46, 50.11], [3.91, 1.84, 49.08], [5.77, 3.02, 47.45], [5.77, 0.68, 47.41], [3.91, 4.43, 44.16], [3.92, 2.1, 44.13], [5.77, 3.27, 42.5], [5.77, 0.65, 41.48], [3.91, 3.27, 40.48], [3.91, 0.65, 39.46], [5.77, 1.82, 37.83], [5.77, 4.72, 37.8], [3.91, 3.24, 34.54], [3.92, 0.91, 34.52], [5.77, 2.08, 32.88], [5.77, 4.7, 31.84], [3.92, 2.09, 30.87], [3.9, 4.68, 29.84], [5.78, 0.55, 28.06], [5.77, 3.43, 28.27], [3.9, 5.63, 53.76], [3.92, 8.52, 53.76], [5.77, 9.7, 52.12], [5.77, 7.08, 51.08], [3.91, 9.69, 50.11], [3.91, 7.08, 49.08], [5.77, 8.25, 47.45], [5.77, 5.92, 47.41], [3.91, 9.66, 44.16], [3.92, 7.33, 44.13], [5.77, 8.5, 42.5], [5.77, 5.88, 41.48], [3.91, 8.5, 40.48], [3.91, 5.88, 39.46], [5.77, 7.06, 37.83], [5.77, 9.96, 37.8], [3.91, 8.47, 34.54], [3.92, 6.14, 34.52], [5.77, 7.31, 32.88], [5.79, 9.93, 31.85], [3.91, 7.31, 30.88], [3.93, 9.96, 29.88], [5.75, 5.78, 28.12], [5.74, 8.67, 28.31]], "relaxed_positions_A": [[3.77, 9.03, 6.72], [2.03, 7.79, 6.96], [5.39, 7.5, 7.07], [0.13, 6.5, 7.14], [3.51, 6.34, 7.21], [4.54, 3.68, 7.72], [3.72, 10.34, 8.64], [3.82, 4.97, 8.66], [1.89, 1.14, 8.73], [5.85, 8.8, 8.59], [1.84, 4.64, 8.62], [5.58, 5.99, 8.78], [1.73, 8.83, 8.73], [5.5, 1.01, 9.02], [0.07, 5.37, 8.82], [7.42, 10.43, 9.14], [7.05, 3.77, 9.7], [0.27, 6.44, 10.3], [3.79, 3.91, 10.33], [3.56, 6.52, 10.3], [1.8, 2.71, 10.25], [5.55, 7.63, 10.51], [5.46, 2.42, 10.65], [1.97, 7.98, 10.78], [0.2, 1.31, 10.99], [7.22, 9.14, 11.0], [3.35, 1.37, 11.19], [3.98, 9.22, 10.93], [3.68, 5.2, 12.25], [3.71, 0.0, 12.47], [1.86, 6.69, 12.48], [5.57, 3.78, 12.48], [1.86, 9.76, 12.48], [5.57, 0.7, 12.48], [1.86, 3.88, 12.48], [5.57, 6.58, 12.48], [0.0, 0.0, 12.48], [0.0, 5.23, 12.67], [7.12, 9.13, 13.85], [0.31, 1.34, 13.85], [3.9, 9.18, 14.0], [3.52, 1.29, 14.0], [1.8, 8.03, 14.21], [5.62, 2.43, 14.21], [5.51, 7.67, 14.47], [1.91, 2.8, 14.47], [0.19, 6.52, 14.68], [7.24, 3.95, 14.68], [3.4, 6.57, 14.83], [4.02, 3.9, 14.83], [3.71, 0.0, 16.01], [3.71, 5.23, 16.19], [1.86, 1.45, 16.2], [5.57, 9.01, 16.2], [1.86, 4.53, 16.2], [5.57, 5.94, 16.2], [1.86, 9.12, 16.2], [5.57, 1.35, 16.2], [0.0, 5.23, 16.21], [0.0, 0.0, 16.4], [7.12, 3.9, 17.57], [0.31, 6.57, 17.57], [3.9, 3.95, 17.72], [3.52, 6.52, 17.72], [1.8, 2.8, 17.94], [5.62, 7.67, 17.94], [5.51, 2.43, 18.19], [1.91, 8.03, 18.19], [0.19, 1.29, 18.4], [7.24, 9.18, 18.4], [3.4, 1.34, 18.55], [4.02, 9.13, 18.55], [3.71, 5.23, 19.73], [3.7, -0.0, 19.9], [1.84, 6.64, 19.88], [5.51, 3.75, 20.01], [1.85, 9.72, 19.93], [5.57, 0.66, 19.94], [1.92, 3.83, 20.03], [5.6, 6.57, 19.92], [0.01, 0.03, 19.94], [0.04, 5.17, 20.21], [7.16, 9.21, 21.46], [0.38, 1.37, 21.23], [3.93, 9.12, 21.37], [3.5, 1.29, 21.42], [1.75, 7.95, 21.59], [5.66, 2.38, 21.76], [5.59, 7.62, 21.89], [1.93, 2.72, 22.18], [0.17, 6.49, 22.12], [7.31, 3.87, 22.15], [3.46, 6.38, 22.07], [4.1, 3.69, 22.8], [3.72, 10.4, 23.25], [3.66, 5.34, 23.58], [1.84, 1.13, 23.7], [5.25, 8.76, 23.8], [1.88, 4.63, 23.79], [5.57, 5.94, 23.63], [1.99, 8.83, 23.6], [5.64, 0.98, 23.4], [7.33, 4.94, 23.81], [0.02, 10.32, 23.7], [6.68, 3.71, 24.89], [0.22, 6.35, 25.2], [3.58, 6.47, 25.22], [5.76, 7.49, 25.33], [1.71, 7.79, 25.4], [7.38, 9.05, 25.59], [0.18, 0.43, 53.75], [0.2, 3.32, 53.74], [2.05, 4.5, 52.1], [2.05, 1.88, 51.07], [0.19, 4.49, 50.09], [0.19, 1.88, 49.07], [2.05, 3.05, 47.43], [2.05, 0.72, 47.4], [0.19, 4.46, 44.14], [0.2, 2.13, 44.12], [2.05, 3.3, 42.48], [2.05, 0.69, 41.46], [0.19, 3.3, 40.47], [0.19, 0.68, 39.45], [2.05, 1.86, 37.81], [2.05, 4.76, 37.78], [0.19, 3.27, 34.53], [0.2, 0.94, 34.5], [2.05, 2.11, 32.86], [2.05, 4.72, 31.83], [0.19, 2.11, 30.85], [0.19, 4.71, 29.81], [2.04, 0.72, 28.22], [2.05, 3.6, 28.07], [0.18, 5.67, 53.75], [0.2, 8.55, 53.74], [2.05, 9.73, 52.1], [2.05, 7.11, 51.07], [0.19, 9.73, 50.09], [0.19, 7.11, 49.07], [2.05, 8.28, 47.43], [2.05, 5.95, 47.4], [0.19, 9.7, 44.14], [0.2, 7.37, 44.12], [2.05, 8.54, 42.48], [2.05, 5.92, 41.46], [0.19, 8.54, 40.47], [0.19, 5.92, 39.45], [2.05, 7.09, 37.81], [2.05, 9.99, 37.78], [0.19, 8.51, 34.53], [0.2, 6.17, 34.5], [2.05, 7.35, 32.86], [2.05, 9.96, 31.85], [0.19, 7.34, 30.85], [0.19, 9.98, 29.84], [2.04, 5.94, 28.25], [2.09, 8.82, 28.21], [3.9, 0.43, 53.75], [3.92, 3.32, 53.74], [5.76, 4.5, 52.1], [5.76, 1.88, 51.07], [3.91, 4.49, 50.09], [3.91, 1.88, 49.07], [5.76, 3.05, 47.43], [5.77, 0.72, 47.4], [3.9, 4.46, 44.14], [3.92, 2.13, 44.12], [5.76, 3.3, 42.48], [5.76, 0.69, 41.46], [3.91, 3.3, 40.47], [3.91, 0.68, 39.45], [5.76, 1.86, 37.81], [5.77, 4.76, 37.78], [3.9, 3.27, 34.53], [3.92, 0.94, 34.5], [5.76, 2.11, 32.86], [5.76, 4.73, 31.83], [3.91, 2.12, 30.85], [3.9, 4.71, 29.81], [5.79, 0.62, 28.09], [5.76, 3.5, 28.2], [3.9, 5.67, 53.75], [3.92, 8.55, 53.74], [5.76, 9.73, 52.1], [5.76, 7.11, 51.07], [3.91, 9.73, 50.09], [3.91, 7.11, 49.07], [5.76, 8.28, 47.43], [5.77, 5.95, 47.4], [3.9, 9.7, 44.14], [3.92, 7.37, 44.12], [5.76, 8.54, 42.48], [5.76, 5.92, 41.46], [3.91, 8.54, 40.47], [3.91, 5.92, 39.45], [5.76, 7.09, 37.81], [5.77, 9.99, 37.78], [3.9, 8.51, 34.53], [3.92, 6.17, 34.5], [5.76, 7.35, 32.86], [5.77, 9.97, 31.85], [3.91, 7.35, 30.86], [3.92, 10.0, 29.85], [5.76, 5.85, 28.13], [5.75, 8.74, 28.29]], "largest_force_eV_per_A": 0.03}, "notes_on_the_results": {"warnings": ["Y₃TaO₇'s bare levels, and so the dipole, are those of its partly filled plane, and may be far from a real surface's. So may the line-up, where the crystals hardly bond."]}, "run_times": ["structure search with the learned potential PET-MAD and D3 (206 atoms): 612 s on 16 vCPUs (Intel Xeon).", "r²SCAN+rVV10 potentials and edges of a bulk crystal in our DFT code, 2 runs (8 to 22 atoms): 10 to 15 s each on 16 vCPUs (AMD EPYC).", "HSE06 band edges of a bulk crystal in our DFT code (22 atoms): 13 s on 60 vCPUs (AMD EPYC).", "HSE06 band edges of a bulk crystal in our DFT code (8 atoms): 9 s on 16 vCPUs (AMD EPYC).", "r²SCAN+rVV10 relaxation of a slab in our DFT code, 5 runs (96 to 206 atoms): 102 to 1,958 s each on 16 vCPUs (AMD EPYC, Intel Xeon).", "r²SCAN+rVV10 single point of a slab in our DFT code, 5 runs (96 to 206 atoms): 54 to 829 s each on 16 vCPUs (Intel Xeon)."]}